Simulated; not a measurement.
{"formula": "Y3AgO6", "space_group": "P-1", "property": "Raman spectrum", "method": {"name": "harmonic modes at Γ, from force constants, Born charges and Raman tensors by perturbation theory in r²SCAN, with Placzek's formula for a powder's areas at 532 nm and 300 K, off resonance", "program": "The DFT code, with our own scripts for the modes, their symmetries and their areas", "known_error": "In our tests on 40 insulators, half of 110 measured Raman lines were met within 1.4%, and nine in ten within 7%; the line of largest area was the one that is measured strongest in 8 of 10 crystals (whose spectra we took from memory), and no efficiency was set against a measured one."}, "notes": ["Strongest means of largest area. Widths aren't calculated, and a narrow line may stand taller.", "Only a few kinds of bond are examined in naming a mode's motion, so it may also stretch others.", "The remaining notes are on the crystal's structure and ground state.", "In our tests on oxides and fluorides of Cu or Ag that is beyond divalent, the gap in r²SCAN was typically 45 to 65% narrower than HSE06's, which may itself be too wide."], "caution": "Some of these results are doubtful; see the notes after them.", "values": {"lines_allowed_by_symmetry": 12, "strongest_line_cm-1": 594, "strongest_line_percent_of_area": 62, "strongest_line_efficiency_1e-9_per_cm_per_sr": 5600, "total_efficiency_1e-9_per_cm_per_sr": 8900, "lines": [{"frequency_cm-1": 142, "symmetry": "Ag", "area_percent_of_strongest": 3, "kinetic_energy_and_motion": "Y 92%"}, {"frequency_cm-1": 173, "symmetry": "Ag", "area_percent_of_strongest": "<1", "kinetic_energy_and_motion": "Y 87%"}, {"frequency_cm-1": 228, "symmetry": "Ag", "area_percent_of_strongest": 3, "kinetic_energy_and_motion": "Y 71%, O 29%"}, {"frequency_cm-1": 277, "symmetry": "Ag", "area_percent_of_strongest": 3, "kinetic_energy_and_motion": "O 75%, Y 25%"}, {"frequency_cm-1": 298, "symmetry": "Ag", "area_percent_of_strongest": 5, "kinetic_energy_and_motion": "O 87%"}, {"frequency_cm-1": 356, "symmetry": "Ag", "area_percent_of_strongest": 2, "kinetic_energy_and_motion": "O 97%"}, {"frequency_cm-1": 365, "symmetry": "Ag", "area_percent_of_strongest": 3, "kinetic_energy_and_motion": "O 95%"}, {"frequency_cm-1": 395, "symmetry": "Ag", "area_percent_of_strongest": 4, "kinetic_energy_and_motion": "O 98%"}, {"frequency_cm-1": 441, "symmetry": "Ag", "area_percent_of_strongest": 7, "kinetic_energy_and_motion": "O 98%"}, {"frequency_cm-1": 525, "symmetry": "Ag", "area_percent_of_strongest": 16, "kinetic_energy_and_motion": "O 100%; stretches Ag–O"}, {"frequency_cm-1": 594, "symmetry": "Ag", "area_percent_of_strongest": 100, "kinetic_energy_and_motion": "O 99%; stretches Ag–O"}, {"frequency_cm-1": 604, "symmetry": "Ag", "area_percent_of_strongest": 14, "kinetic_energy_and_motion": "O 98%"}], "optical_modes_by_where_symmetry_allows_them": {"Raman": "12Ag", "infrared": "15Au"}, "mean_electronic_permittivity": 5.18}, "structure": {"cell": {"a": 3.565, "b": 5.534, "c": 7.016, "alpha": 90.11, "beta": 102.85, "gamma": 91.29}, "sites": [["Ag", "1a", 0, 0, 0], ["Y", "1b", 0, 0, 0.5], ["Y", "2i", 0.3862, 0.4685, 0.2351], ["O", "2i", 0.1296, 0.8002, 0.7879], ["O", "2i", 0.1662, 0.3134, 0.8935], ["O", "2i", 0.4773, 0.7436, 0.4714]], "relaxed_in": "r²SCAN", "starting_structure": "a guess, made by putting other elements into another crystal's structure, and relaxing or resizing it with learned potentials"}, "ground_state": {"method": "r²SCAN", "program": "dft", "energy_above_hull_meV_per_atom": 0, "magnetic_order": "none"}, "notes_on_the_results": {"notes": ["In the vibration at 594 cm⁻¹, with the largest move of an atom taken as 0.1 Å, the first-order changes of length include +0.09 to +0.10 Å for Ag–O (1.99 to 2.02 Å long, and changing most at 1.99) and −0.08 to +0.03 Å for Y–O (2.21 to 2.49 Å long, and changing most at 2.32).", "For the three strongest lines, the sites with at least 15% of the kinetic energy are: O1 (51%) and O2 (39%) in the Ag line at 594 cm⁻¹; O2 (54%), O1 (30%) and O3 (16%) in the Ag line at 525 cm⁻¹; O3 (70%) and O1 (27%) in the Ag line at 604 cm⁻¹. An element's sites are numbered in the structure's order.", "With a least direct gap of only 1.55 eV in r²SCAN, the Raman strengths are rough, and in our test a gap of 1.2 eV gave ZnO the wrong strongest line. They grow fast as a gap narrows, so any error in the gap shows in them, and a laser of 2.33 eV that is near the real gap, or above it, gives other strengths, by resonance.", "A separate calculation of its harmonic spectrum, by frozen waves, found no imaginary mode at its own wavevectors."]}, "run_times": {"this_property": ["r²SCAN DFPT Γ-point phonons, permittivity and Born charges with their ground state (10 atoms, 108 k-points, further k-points of its own for the field's response): 37 s on 16 vCPUs (AMD EPYC).", "r²SCAN DFPT Raman tensors and χ⁽²⁾ with their ground state (10 atoms, 112 k-points, further k-points of its own for the field's response): 3.6 min on 16 vCPUs (Intel Xeon).", "Together these used 68 vCPU-minutes."]}}